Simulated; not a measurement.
{"property": "local vibrational modes of a defect", "host": "orthorhombic Si₂N₂O", "formula": "Si2N2O", "defect": "B on a site of Si paired with P on a site of Si", "symbol": "B_Si–P_Si", "charge": "0", "space_group_of_the_host": "Cmc2_1", "series": ["Local modes of P on a site of Si paired with another defect, in orthorhombic Si₂N₂O", "Local modes of B_Si–P_Si in orthorhombic Si₂N₂O, by charge", "Local modes of B_Si–P_Si(0) across hosts"], "method": "Every value is calculated by DFT, and not measured, in the plane-wave PAW program VASP 6.6.1, and is in the meta-GGA r²SCAN unless it's under another method's name. The cell has 80 sites, on the lattice of r²SCAN in our DFT code, with one mean-value k-point, a cutoff of 500 eV and the PAW files B_GW, N_GW_new, O_GW_new, P_GW and Si. Each run began with a rough one in PBEsol. The form and spin that it starts from were the lowest at this charge in HSE06, in a search of many sites, shapes and spins in our DFT code, on an earlier build, in which this charge is stable for some Fermi levels. That leaves out states whose carrier spreads into the host's bands. Such a search misses a lower form in about 4% of cases. r²SCAN relaxed that start, and moved each light atom (P#2 and B#1) by ±0.02 Å along three axes. The other force constants began as the perfect supercell's in r²SCAN, with guessed springs for new bonds. Those that a local mode needs were then calculated, by further moves along it, until at least 95% of it lay along calculated moves. That analysis is by our own code. To compare methods, the screened hybrid HSE06 and the GGAs PBEsol and RPBE were each set to relax the defect in that cell, and to move it there along the highest of those modes, up to three (only the highest of a degenerate set), allowing for a small change in their shape. All keep that one lattice. Each method's own would change its values. There is no dispersion term, spin–orbit coupling, temperature or zero-point expansion of the lattice.", "lab_check": "For modes of heavier atoms, r²SCAN passed a check against 45 measured lines in semiconductors, with none in an oxide. It found no mode for one. Its harmonic values of the rest were 2.0% off on average and 9% at worst, and its changes between defects in one host were 8% off, with the right sign in 269 of the 270 that were over 3%. HSE06 was about 2% off, and PBEsol and RPBE 3 to 4% too low. Over both H and heavier atoms, 45 isotope shifts were 4.6% off. Most of the measured lines were read in abstracts, reviews and tables, and no mode in a gap of the host's bands was among them.", "known_error": "In 95 defects in oxides, nitrides and other crystals with wide gaps, a cell of about twice this size changed local modes by 0.5% on average and 2.6% at most, but for one that relaxed otherwise. A 2×2×2 k-mesh changed those of about 120 defects by 0.2% on average and 3% at most. Harder PAW files at 950 eV changed 115 defects' modes by 0.5% on average and 7% at most. Moving every atom changed three defects' by at most 0.2%. A mode near a band's edge can count as local in one cell and not in another, and one can be missed if it's weakly localised, above all in a gap, or if it lies mostly on a displaced neighbour. Under 1,000 cm⁻¹ HSE06's values, which come from its forces, are now and then rough. ", "definitions": "A local mode here lies outside the perfect crystal's phonon bands (over 1% above their top, or in a gap and 2.5% clear of them), and has at least 30% of its kinetic energy on the light atoms and their neighbours. The defect's other atoms may have modes of their own, which are given apart, and only where they were calculated and lie over 2% above the bands. The point group is that of the atoms within about 3 Å of the defect, to 0.05 Å. Modes that it makes degenerate are given as one, at their mean, since the cell's shape and its k-points can split them, and can lower the point group too. Wavenumbers are harmonic unless they're called anharmonic, and are for each element's commonest isotope. Whether a mode shows in infrared absorption or Raman scattering isn't calculated. A light atom's force constants and own wavenumbers are with every other atom held, along its three principal axes, and aren't lines of a spectrum. Its quartiles are those of the wavenumbers among which its kinetic energy along that axis is shared once all atoms move. Inside the host's bands these are rough, since they rest mostly on the perfect crystal's force constants, and are no sharp lines. A small v is a vacancy.", "structure_in_r²SCAN": {"shape": "One B lies 0.56 Å from a 4-fold site of Si, with 3 N at 1.49 Å. One P lies on a 4-fold site of Si, with 1 O at 1.48 Å and 3 N at 1.68 Å. Those two atoms are 3.70 Å apart.", "point_group": "C1", "atoms_Å": {"B#1": "0.000 0.000 0.000", "P#2": "-3.702 0.120 0.056", "O#3": "-2.285 0.436 0.323", "N#4": "0.412 1.229 0.726", "N#5": "-0.029 -0.065 -1.486", "N#6": "-0.048 -1.297 0.735", "N#7": "-4.117 -0.039 -1.561", "N#8": "-4.699 1.287 0.748", "N#9": "-4.141 -1.342 0.767"}, "largest_force_left_eV/Å": 0.002}, "electrons_in_r²SCAN": {"net_spin_μB": 0, "least_gap_within_one_spin_at_the_k_point_eV": 6.09, "energies_of_other_net_spins_above_it_unrelaxed_eV": {"2 μB": 6.09}}, "top_of_the_host's_phonon_bands_in_r²SCAN": "1209 cm⁻¹, from the force constants of a perfect cell of 160 sites. Those lack the long-range field of the longest longitudinal optical waves, which may lie higher, or in a gap. Without that field a gap among the optical bands can also close, and a mode in it then isn't listed.", "local_modes": [{"r²SCAN_wavenumber_cm⁻¹": 1240, "degeneracy": 1, "lies": "3% above the host's phonon bands, but so near them that the longest longitudinal optical waves, which the cell lacks, may reach it", "motion": "It mainly stretches O#3–P#2.", "shares_of_its_kinetic_energy": {"O#3": 0.53, "P#2": 0.34}, "moves_for_a_longest_of_1": {"B#1": "0.09 0.02 -0.02", "P#2": "-0.55 -0.12 -0.12", "O#3": "0.97 0.20 0.17", "N#4": "-0.06 -0.09 -0.04", "N#5": "-0.03 -0.01 0.09", "N#6": "-0.04 0.08 -0.02", "N#7": "0.06 0.01 0.06", "N#9": "0.07 0.06 0.03"}, "changes_of_bonds_with_those_moves": {"P#2–O#3": 1.57, "P#2–N#7": -0.33, "P#2–N#8": -0.22, "P#2–N#9": -0.26, "B#1–N#4": -0.14, "B#1–N#5": -0.1}, "isotopes_in_r²SCAN": [{"change": "¹⁸O in place of ¹⁶O at O#3", "no_value": "It then mixes with other modes, or no longer counts as local."}], "by_method_cm⁻¹": {"r²SCAN": 1240, "HSE06": 1261, "PBEsol": 1203, "RPBE": 1195}, "methods'_range_as_%_of_their_mean": 5.4}, {"r²SCAN_wavenumber_cm⁻¹": 867, "degeneracy": 1, "lies": "in the gap between the host's phonon bands, from 768 to 890 cm⁻¹", "motion": "It's mostly a motion of other atoms, with under a tenth of its kinetic energy on P#2 and B#1.", "shares_of_its_kinetic_energy": {"N#7": 0.3, "N#8": 0.26, "P#2": 0.08}, "moves_for_a_longest_of_1": {"P#2": "-0.06 0.03 0.34", "N#7": "0.07 -0.67 -0.74", "N#8": "0.26 0.23 -0.86", "N#9": "0.11 0.19 -0.11"}, "changes_of_bonds_with_those_moves": {"P#2–N#7": 1.07, "P#2–N#8": -0.54, "P#2–N#9": -0.38}, "by_method_cm⁻¹": {"r²SCAN": 867, "HSE06": 876, "PBEsol": 860, "RPBE": 853}, "methods'_range_as_%_of_their_mean": 2.7}], "light_atoms_in_r²SCAN": [{"atom": "P#2", "neighbours_Å": {"O#3": 1.476, "N#7": 1.677, "N#8": 1.684, "N#9": 1.684}, "principal_axes": [{"axis": "-0.95 -0.21 -0.24", "force_constant_eV/Å²": 76.3, "own_wavenumber_cm⁻¹": 818, "quartiles_cm⁻¹": [280, 530, 1240]}, {"axis": "-0.25 -0.01 0.97", "force_constant_eV/Å²": 42.2, "own_wavenumber_cm⁻¹": 609, "quartiles_cm⁻¹": [370, 540, 710]}, {"axis": "0.20 -0.98 0.04", "force_constant_eV/Å²": 40.3, "own_wavenumber_cm⁻¹": 595, "quartiles_cm⁻¹": [380, 520, 690]}]}, {"atom": "B#1", "neighbours_Å": {"N#4": 1.486, "N#5": 1.488, "N#6": 1.492}, "principal_axes": [{"axis": "0.15 0.64 0.76", "force_constant_eV/Å²": 37.7, "own_wavenumber_cm⁻¹": 965, "quartiles_cm⁻¹": [770, 1030, 1200]}, {"axis": "0.09 0.75 -0.65", "force_constant_eV/Å²": 36.9, "own_wavenumber_cm⁻¹": 955, "quartiles_cm⁻¹": [770, 1030, 1140]}, {"axis": "0.98 -0.16 -0.05", "force_constant_eV/Å²": 10.8, "own_wavenumber_cm⁻¹": 517, "quartiles_cm⁻¹": [340, 570, 600]}]}], "bonds_by_method_Å": {"P#2–O#3": {"r²SCAN": 1.476, "HSE06": 1.472, "PBEsol": 1.49, "RPBE": 1.494}, "mean from B#1 to N#4, N#5 and N#6": {"r²SCAN": 1.489, "HSE06": 1.486, "PBEsol": 1.491, "RPBE": 1.495}}, "host_crystal": {"primitive_cell_Å": ["0.0000 0.0000 4.8559", "4.4423 2.7505 0.0000", "-4.4423 2.7505 0.0000"], "supercell_matrices": {"80 sites": [[0, 2, 0], [1, -1, -2], [-2, 1, 0]]}}, "run_times": ["r²SCAN relaxation, force constants and local modes, in VASP, in the small cell (80 atoms): 4,056 s on 16 vCPUs (Intel Xeon).", "HSE06 relaxation and displacements, in VASP, in the small cell (80 atoms): 1,639 s on 32 vCPUs (AMD EPYC).", "PBEsol relaxation and displacements, in VASP, in the small cell (80 atoms): 409 s on 16 vCPUs (Intel Xeon).", "RPBE relaxation and displacements, in VASP, in the small cell (80 atoms): 321 s on 16 vCPUs (AMD EPYC).", "r²SCAN single point at another spin, in VASP, in the small cell (80 atoms): 167 s on 16 vCPUs (AMD EPYC)."]}